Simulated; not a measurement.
{"reaction": "InF3 + H2O2 → In(OOH)F2 + HF", "what": "Protolysis in the gas: the OOH of H2O2 takes the place of F on In, and that leaves with its H.", "about": "One reaction of two uncharged molecules in the gas. The first is a precursor for atomic layer or chemical vapour deposition, a fragment of one or the product of its earlier exchanges, and the other a co-reactant, etchant, by-product or radical that it may meet. Such reactions run where doses overlap, and are only analogues of those on a surface. The reaction was listed by rule, so the same pair may react faster in another way, and its molecules may never have been made. Each is taken as a monomer, though some, such as BH3 and many of Al's, dimerise. Formulas show which atoms are joined, and no multiple bonds.", "method": {"program": "PySCF 2.15.1, in Gaussian basis sets with density fitting. Elements beyond Kr have scalar-relativistic core potentials, and lighter ones no relativity.", "search": "The learned potential OrbMol-v2 searched each molecule's shapes, conformers and spins. It sought the path from random guesses with the bonds half made, and by drawing the free molecules together, and followed each saddle down on both sides. Isomers of one complex are taken to interconvert freely.", "structures": "The lowest few forms of each molecule and the lowest path's saddles were relaxed in ωB97X-D3(BJ), in def2-TZVP with def2-SVP on C and H. So were that path's intermediates, and the reactants' complex and the deepest one where the potential binds them by over 34 kJ/mol, in one whole spin. That functional also gave the harmonic vibrations (by finite differences), the dipoles, the Mayer bond orders and the Hirshfeld charges, whose free atoms are spherical, spin-restricted Hartree–Fock ones.", "energies": "Single points on those structures in def2-TZVPD, with no counterpoise correction. ωB97M-V is the main method, and each molecule has the spin that is lowest in it. Open shells are unrestricted, and so is a singlet saddle, pair's complex or molecule with a partly filled d shell, where ωB97X-D3(BJ) finds that lower. Those states were tested for stability only in that functional, from which the others start. The d⁰ molecules of Cr, Ru and Os were tested too, unless a doubt says otherwise, but are taken as open shells only where all four functionals prefer that by 8 kJ/mol or more, since exact exchange favours it. Other singlet molecules are restricted and untested. r²SCAN has no exact exchange, and usually puts barriers too low. Spin–orbit coupling is left out, but for the levels of free O, OH and halogen atoms, which are from separate first-order PBE0 runs in our DFT code.", "CCSD(T)": "On restricted Hartree–Fock orbitals with a frozen core, in def2-TZVPP, plus MP2's change on going to def2-QZVPP. It isn't extrapolated to a complete basis. Transition metals' outer s and p shells, and the d shells of Ga to Br and In to I, are correlated in these valence bases with no counterpoise correction, which overbinds their saddles and complexes (by up to 26 kJ/mol, or 39%, in a few tests in MP2).", "thermal_terms": "Ideal gases at 1 bar, of rigid rotors with unscaled harmonic vibrations, each in one conformer. The entropy of modes under about 100 cm⁻¹ is damped by Grimme's formula. All the methods share these terms.", "rates": "Transition-state theory from the free reactants over each saddle, with Eckart's tunnelling. That is in series with their meeting, as hard spheres 5 Å across, and with the products' parting, by detailed balance with such a meeting (or for a single product, with its falling apart at kT/h). They're forward rates, in the limit of high pressure, with any complex in a steady state. An error of 10 kJ/mol changes one eightfold at 300 °C. The shared entropies' error can be tenfold too, and isn't in the spread."}, "known_errors": ["Against measurements on small molecules, ωB97M-V missed three of our five marks. Its reaction enthalpies are off by 7 kJ/mol on average (8%) in 27 cases with no transition metal, which passed, and by 20 (24%) in 14 with one, which missed. Its 16 rates of abstraction are off threefold on average, which passed. Its 12 other rates are off twentyfold, and their changes between like cases by 106%, which missed. The worst are its only two of transition metals: Ti(NMe2)4 with NH3 is ten million times too slow, for no known reason, and Fe(CO)4 with H2, which changes spin, 20,000 times too fast. Its 20 activation energies are off by 7 kJ/mol (42%), which missed. In that order CCSD(T), which lacks that Ti case, is off by 6%, 16%, elevenfold, eightfold and 21%. Four more cases have no calculated rate. Nearly all the rates are of silanes and germanes, and none is of Mo, W, Ru, Rh or Ir, nor of an exchange between centres, a silylation, an addition to an oxo or a transfer of O.", "In 47 random cases with a rate, most of them small, a separate search from other random starts gave one over ten times higher in 1 (2%), by 300,000 times, and over ten times lower in 2.", "DFT refines only the potential's lowest saddle for a stage, unless that fails. "], "molecules": {"InF3": {"spin": "singlet", "reacting_bonds": ["In–F 1.92 Å, order 0.91"], "charges_e": ["In +0.99"], "dipole_D": 0.01, "symmetry_number": 6}, "H2O2": {"spin": "singlet", "reacting_bonds": ["H–O 0.97 Å, order 0.98"], "dipole_D": 1.85, "symmetry_number": 2}, "In(OOH)F2": {"spin": "singlet", "reacting_bonds": ["In–O 2.01 Å, order 0.81; summed over that group's 2 donor atoms, 1.04"], "charges_e": ["In +0.90"], "dipole_D": 1.98, "symmetry_number": 1}, "HF": {"spin": "singlet", "reacting_bonds": ["H–F 0.93 Å, order 0.97"], "dipole_D": 1.9, "symmetry_number": 1}}, "reaction_enthalpy_at_298_K_kJ_mol": {"ωB97M-V": 23.1, "PW6B95-D3(BJ)": 22.9, "PBE0-D3(BJ)": 24.7, "r²SCAN-D4": 19.7, "CCSD(T)": 12.0, "range": "12.7 kJ/mol, 62% of their mean size", "signs": "agree"}, "of_which_zero_point_kJ_mol": -6.3, "reaction_entropy_at_298_K_J_mol_K": -3.8, "ωB97M-V_reaction_free_energy_at_1_bar_kJ_mol": {"100 °C": 24.8, "200 °C": 25.4, "300 °C": 25.8, "400 °C": 26.2}, "paths": [{"whole_spin": "singlet", "tries": 72, "path": "The lowest found. A lower one may exist.", "stages": [{"no_barrier": "On the potential the free products can fall together into the reactants' complex with no barrier. ωB97X-D3(BJ) single points at 21 places on that approach, from +0 to -120 kJ/mol over those molecules in their lowest spins, show none over 4 kJ/mol, though one between two of them wouldn't show, and that functional and basis tend to bind more than ωB97M-V does."}], "lowest_complexes_found": [{"what": "the reactants' complex", "enthalpy_over_the_free_reactants_at_298_K_kJ_mol": {"ωB97M-V": -96.6, "PW6B95-D3(BJ)": -90.1, "PBE0-D3(BJ)": -92.5, "r²SCAN-D4": -100.0, "range": "9.9 kJ/mol, 10% of their mean size", "signs": "agree"}, "entropy_at_298_K_J_mol_K": -145.1, "parting": ["In–F 1.97 Å, order 0.73", "H–O 0.99 Å, order 0.91"], "forming": ["In–O 2.27 Å, order 0.33; summed over that group's 2 donor atoms, 0.37", "H–F 1.75 Å, order 0.08"], "charge_on_the_first_reactants_atoms_e": -0.16}]}], "rates": {"no_saddle": "The methods enter only by the reaction's free energy, so their agreement says nothing of the rate's error.", "°C": [100, 200, 300, 400], "log10_rate_constant_cm3_per_molecule_and_s": {"ωB97M-V": [-12.8, -12.0, -11.5, -11.2], "PW6B95-D3(BJ)": [-12.7, -12.0, -11.5, -11.2], "PBE0-D3(BJ)": [-13.0, -12.2, -11.7, -11.3], "r²SCAN-D4": [-12.3, -11.7, -11.2, -10.9], "CCSD(T)": [-11.2, -10.8, -10.6, -10.4], "range": [1.8, 1.4, 1.1, 0.9]}, "ωB97M-V_log10_chance_per_collision": [-3.4, -2.7, -2.3, -1.9], "ωB97M-V_limited_at_300_°C_by": "the products' parting, so this is only a ceiling, and the need to line up can make the real rate far lower"}, "run_times": ["search over shapes, conformers and spins, with the learned potential OrbMol-v2, 4 runs (2 to 6 atoms): 12 to 23 s each on 4 vCPUs (AMD EPYC, Intel Xeon).", "ωB97X-D3(BJ) relaxations and vibrations, and single points in four functionals, in PySCF, 3 runs (2 to 4 atoms): 10 to 51 s each on 4 vCPUs (AMD EPYC).", "ωB97X-D3(BJ) relaxations and vibrations, and single points in four functionals, in PySCF (6 atoms): 144 s on 8 vCPUs (AMD EPYC).", "search for a reaction's path, with the learned potential OrbMol-v2 (8 atoms): 167 s on 16 vCPUs (AMD EPYC).", "ωB97X-D3(BJ) single points along a path, in PySCF (8 atoms): 153 s on 8 vCPUs (AMD EPYC).", "ωB97X-D3(BJ) relaxation of a complex, its vibrations, and single points in four functionals, in PySCF (8 atoms): 266 s on 8 vCPUs (AMD EPYC).", "CCSD(T) in a triple-zeta basis, and MP2 in that and a quadruple-zeta one, in PySCF, 3 runs (2 to 4 atoms): 4 to 72 s each on 4 vCPUs (AMD EPYC).", "CCSD(T) in a triple-zeta basis, and MP2 in that and a quadruple-zeta one, in PySCF (6 atoms): 148 s on 8 vCPUs (AMD EPYC)."]}